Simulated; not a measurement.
{"series": "Ordered monolayers: R = biphenyl-4-yl; bare rutile SnO₂(110); 2.33 molecules per nm²", "what_changes": "the head", "about": "These values are gathered from the members' own records, and the series may have further members that aren't given here. A pair of members is compared in the methods that have both. The methods disagree on it if two put it in opposite orders, each by more than any stated margin, and it's otherwise too close to tell if one is within that margin. Signs are counted likewise. A percentage is null where the mean size is within the margin. Agreement between methods doesn't show that they're right.", "quantities": [{"quantity": "the energy of the equation, per molecule, in eV", "methods_and_checks": ["Plane-wave PAW DFT in VASP 6.6.1, at 0 K with no vibrations. rev-vdW-DF2 relaxed the structures, and r²SCAN+rVV10, optB88-vdW and BEEF-vdW are single points on those. These calculations missed our marks against measured monolayers, as their changes of work function are off by 69 to 87%, mostly too negative, and their energies are unchecked. A second, harder search of 55 random layers found a packing over 0.1 eV lower for 3 of them, by up to 0.3 eV (16%). It moved their changes of work function, which depend strongly on the packing, by about 0.14 eV (12%) on average, and by up to 1.6 eV."], "members": [{"member": "R–COOH → RCOO* + H*", "rev-vdW-DF2": -2.9, "r²SCAN+rVV10": -3.34, "optB88-vdW": -3.26, "BEEF-vdW": -2.55}, {"member": "R–PO(OH)₂ → RPO₃H* + H*", "note": "Protons moved as it relaxed. In each cell the molecules have given 2 to the face, where by the equation they give 1. The values are of the relaxed structure. The layer closes the slab's gap, so electrons pass between the molecules and the slab. These functionals' gaps are too small, so the change of work function may be far off: for a thiol on SnO₂ that transfer made about 1 eV (40%) of it.", "rev-vdW-DF2": -4.18, "r²SCAN+rVV10": -4.78, "optB88-vdW": -4.55, "BEEF-vdW": -3.6}, {"member": "R–SH → RS* + H*", "rev-vdW-DF2": -2.62, "r²SCAN+rVV10": -2.87, "optB88-vdW": -2.92, "BEEF-vdW": -2.14}], "agreement": {"margin": 0.1, "all methods": {"on_each_member's_sign": {"agree": 3, "disagree": 0}, "on_each_pair's_order": {"agree": 3, "disagree": 0}}, "r²SCAN+rVV10 against rev-vdW-DF2": {"on_each_member's_sign": {"agree": 3, "disagree": 0}, "on_each_pair's_order": {"agree": 3, "disagree": 0}, "mean_difference": -0.43, "mean_absolute_difference_as_percent_of_the_mean_size": 13.3, "mean_absolute_difference_in_changes_between_members_as_percent_of_their_mean_size": 22.4}, "optB88-vdW against rev-vdW-DF2": {"on_each_member's_sign": {"agree": 3, "disagree": 0}, "on_each_pair's_order": {"agree": 3, "disagree": 0}, "mean_difference": -0.343, "mean_absolute_difference_as_percent_of_the_mean_size": 10.6, "mean_absolute_difference_in_changes_between_members_as_percent_of_their_mean_size": 4.5}, "BEEF-vdW against rev-vdW-DF2": {"on_each_member's_sign": {"agree": 3, "disagree": 0}, "on_each_pair's_order": {"agree": 3, "disagree": 0}, "mean_difference": 0.47, "mean_absolute_difference_as_percent_of_the_mean_size": 14.5, "mean_absolute_difference_in_changes_between_members_as_percent_of_their_mean_size": 14.7}}}, {"quantity": "the change of work function, in eV"}]}